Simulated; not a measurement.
{"property": "how strain changes a point defect's energies", "host": "germanium", "formula": "Ge", "defect": "As on a site of Ge paired with B on a site of Ge", "symbol": "As_Ge–B_Ge", "method": "Plane-wave PAW DFT, in a supercell of 256 sites with one k-point away from Γ, Gaussian smearing of 0.01 eV and no symmetry, at 0 K and without vibrations, dispersion or spin–orbit coupling. Each charge starts from its own lowest site, structure and spin, which a search of many sites, rebonded shapes and random moves had found in r²SCAN and HSE06, without strain and with an older build. HSE06 relaxed the atoms to 0.005 eV/Å without strain, and to 0.01 at each strain of the series. DD-r²SCAN and r²SCAN each moved the atoms again, without strain. Each method has its own lattice and elastic constants, and its cutoff's middle is 390 eV in HSE06, 450 eV in DD-r²SCAN and 450 eV in r²SCAN. DD-r²SCAN is a dielectric-dependent global hybrid on r²SCAN, whose 5.8% of exact exchange is the inverse of r²SCAN's optical permittivity. Each relaxed cell was searched for lower electronic states. A strained one starts from the unstrained structure and magnetic order, so another form may come lower under strain. Dipoles come from the stress less the perfect supercell's, averaged over the defect's own symmetry.", "known_error": "Against measurements, and as a share of their mean size, HSE06 missed the volumes of 12 dopants in Si, Ge, GaAs and diamond by 20% on average, the pressure shifts of 16 levels in Si, Ge, GaAs and InP by 19%, and the traceless dipoles of 6 defects in Si and diamond by 26%, with every clear sign right. Most of those levels' shifts are largely the band's own. No other host was checked, and so no oxide or nitride.", "definitions": "Strain and stress are positive in tension. The conventional cell's a lies along x and its b in the plane of x and y, and tensors are listed as xx, yy, zz, yz, xz and xy. The elastic dipole is minus the formation energy's slope in the strain, with the atoms' chemical potentials fixed. The relaxation volume is that energy's slope in the pressure, where 1 Å³ is 6.24 meV/GPa. It's the crystal's change of volume at a fixed number of sites. An atom's listed neighbours are only its nearest, and may leave out bonds that are over about a tenth longer. Germanium's gap and conduction edge are taken at L, as in the real crystal, though a method can put Γ lower. Under biaxial strain the crystal is a film on the named plane with a free face, and under uniaxial stress a bar along the named direction with free sides, both by linear elasticity. Slopes are for the printed orientation under each equivalent plane or direction. The series takes at each sign the one that lowers the energy most, as if the defect could turn.", "notes": ["In this host relaxation volumes, and the slopes that follow from them, depend on the supercell's size. In r²SCAN a larger supercell changed 9 of 13 tested states' relaxation volumes in this host by 12 to 36%."], "host_crystal": {"space_group": "Fd-3m", "a_b_c_Å": {"HSE06": [5.686, 5.686, 5.686], "DD-r²SCAN": [5.667, 5.667, 5.667], "r²SCAN": [5.676, 5.676, 5.676]}, "volume_per_atom_Å3": {"HSE06": 22.98, "DD-r²SCAN": 22.75, "r²SCAN": 22.86}, "bulk_modulus_GPa": {"HSE06": 72, "DD-r²SCAN": 74, "r²SCAN": 72}, "elastic_constants_in_HSE06_GPa": {"C11": 128, "C12": 44, "C44": 68}, "band_gap_eV": {"HSE06": 0.74, "DD-r²SCAN": 0.67, "r²SCAN": 0.43}, "gap_under_pressure_meV_per_GPa": {"HSE06": 50.6, "DD-r²SCAN": 48.3, "r²SCAN": 46.5}}, "states": [{"charge": 0, "net_spin_μB": 0, "structure_in_HSE06": {"point_group_within_0.04_Å": "3m", "in_words": "One B has 3 Ge at 2.16 Å and 1 As at 2.18 Å, and lies on a site of Ge, which in the perfect crystal has 4 neighbours at a mean 2.46 Å. One As has 1 B at 2.18 Å and 3 Ge at 2.53 Å, and lies 0.27 Å from a site of Ge, which in the perfect crystal has 4 neighbours at a mean 2.46 Å. The host's other largest moves are Ge by 0.30 Å, Ge by 0.30 Å and Ge by 0.30 Å.", "nearest_atoms_Å": ["B -0.63 -0.63 0.63", "As 0.63 0.63 -0.63", "Ge 0.62 -1.88 1.88", "Ge -1.88 0.62 1.88", "Ge -1.88 -1.88 -0.62", "Ge 2.17 -0.66 -2.17", "Ge -0.66 2.17 -2.17", "Ge 2.17 2.17 0.66"]}, "Bader_charges_and_volumes_in_HSE06": "B -0.22 e and 12.9 Å³; As -0.41 e and 25.9 Å³", "elastic_dipole_eV": {"HSE06": [-10.1, -10.1, -10.1, -0.1, -0.1, 0.1], "DD-r²SCAN": [-9.7, -9.7, -9.7, -0.1, -0.1, 0.1], "r²SCAN": [-9.5, -9.5, -9.5, -0.1, -0.1, 0.1]}, "relaxation_volume_Å3": {"HSE06": -22.3, "DD-r²SCAN": -21.1, "r²SCAN": -21.2}, "slopes_of_the_formation_energy": {"meV_per_%_of_biaxial_strain": {"(0 0 1), (0 1 0), (1 0 0)": {"HSE06": 131, "DD-r²SCAN": 127, "r²SCAN": 124}}, "meV_per_%_of_strain_under_uniaxial_stress": {"[1 1 0], [1 0 -1], [0 1 -1]": {"HSE06": 64, "DD-r²SCAN": 61, "r²SCAN": 60}, "[1 -1 0], [0 1 1], [1 0 1]": {"HSE06": 65, "DD-r²SCAN": 63, "r²SCAN": 61}}}}], "agreement_of_the_methods": "Each of the defect's volumes and slopes has 3 methods. Of the 4 that aren't close to zero, they agree on every sign, and their range is a median 5% of the largest size.", "series_in_HSE06": {"hydrostatic_pressure": {"volume_change_%": [-1.5, 0.0, 1.5], "pressure_GPa": [1.13, 0.0, -1.04], "band_gap_eV": [0.796, 0.74, 0.686], "charge_0": {"change_in_formation_energy_meV": [-154, 0, 148], "mean_distance_from_B_to_its_3_nearest_Ge_Å": [2.151, 2.163, 2.174], "mean_distance_from_As_to_its_1_nearest_B_Å": [2.168, 2.183, 2.196]}}, "biaxial_strain_on_(0 0 1)_unless_another_is_named": {"strain_%": [-2.0, -1.0, 0.0, 1.0, 2.0], "stress_GPa": [-3.05, -1.47, 0.0, 1.36, 2.62], "volume_change_per_unit_strain": 1.3, "band_gap_eV": [0.715, 0.735, 0.74, 0.598, 0.45], "charge_0": {"change_in_formation_energy_meV": [-273, -134, 0, 128, 252], "mean_distance_from_B_to_its_3_nearest_Ge_Å": [2.143, 2.153, 2.163, 2.173, 2.183], "mean_distance_from_As_to_its_1_nearest_B_Å": [2.158, 2.169, 2.183, 2.195, 2.207]}}, "uniaxial_stress_along_[1 1 0]_unless_another_is_named": {"strain_%": [-1.0, 0.0, 1.0], "stress_GPa": [-1.42, 0.0, 1.35], "volume_change_per_unit_strain": 0.64, "band_gap_eV": [0.639, 0.74, 0.616], "charge_0": {"direction": ["[1 -1 0]", null, "[1 1 0]"], "change_in_formation_energy_meV": [-66, 0, 62], "mean_distance_from_B_to_its_3_nearest_Ge_Å": [2.156, 2.163, 2.166], "mean_distance_from_As_to_its_1_nearest_B_Å": [2.184, 2.183, 2.196]}}}, "run_times": ["HSE06 relaxation and search for lower states of the perfect supercell, in the DFT code (256 atoms): 84 s on one H200.", "HSE06 relaxation and search for lower states, in the DFT code (256 atoms): 82 s on one H200.", "HSE06 relaxations and searches for lower states under strain of the perfect supercell, in the DFT code, 4 runs (256 atoms): 146 to 266 s each on one H200.", "HSE06 relaxations and searches for lower states under strain, in the DFT code (256 atoms): 606 s on one H200.", "DD-r²SCAN relaxation and search for lower states of the perfect supercell, in the DFT code (256 atoms): 108 s on one H200.", "DD-r²SCAN relaxation and search for lower states, in the DFT code (256 atoms): 98 s on one H200.", "r²SCAN relaxation and search for lower states of the perfect supercell, in the DFT code (256 atoms): 252 s on 32 vCPUs (AMD EPYC).", "r²SCAN relaxation and search for lower states, in the DFT code (256 atoms): 337 s on 32 vCPUs (Intel Xeon)."]}